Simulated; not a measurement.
{"material": "Pnma Sb₂Se₃(101) on Fm-3m CeO₂(110)", "family": "junctions of semiconductors and insulators", "design": {"substrate": "CeO2", "film": "Sb2Se3", "fit": 1}, "method": "One abrupt interface between two stoichiometric slabs in vacuum, at 0 K, with the film strained to the substrate. Indices are on the axes of each space group's standard setting. Each crystal was relaxed beforehand in r²SCAN+rVV10 in VASP. The learned potential PET-MAD ranked its faces and endings, and with D3 chose the arrangement, and but for magnetic metals and some other magnets set the film's thinning and inner displacements and each slab's far face, which DFT holds as they are. r²SCAN+rVV10 in our DFT code (PAW, 480 eV, dipole correction) relaxed up to 6 Å on each side of the interface, and the same atoms of each slab alone, for up to three pairs of endings. The values are those of the pair with the highest work of separation less the cost of its two cuts, which is the potential's less what the bare slabs gain in DFT. Band edges are those of the unstrained bulk crystals in HSE06, plus any spin–orbit shift from r²SCAN in VASP, lined up by the atoms' potentials in each slab's middle, and followed to the interface along any field there.", "check_against_measurements": {"summary": "The valence offsets were compared with published measurements on 103 pairs, whatever face was measured, and the conduction offsets on 40, many of them derived from measured gaps. They were 0.91 and 0.93 eV off (root mean square). Half of the valence offsets were within 0.38 eV, but 19 missed by over 1 eV, and the worst by 3.9 eV. Sorted afterwards, those with a face that is said to be made neutral by a partly filled plane, or with a warning of a field, did no better than predicting no change, and those with a gap of over 6 eV were about 1.2 eV off. The work and the dipole are unchecked. About a fifth of the library was added after this comparison: most of its magnets, ordered alloys and semimetals, every crystal of over 24 atoms, and those with Pr, Nd or a noble gas.", "properties": {"valence offset": {"bar": "missed, with a mean error in a change of 0.92 eV, against a bar of 0.35 and 1.76 for predicting no change", "least_change_taken_as_resolved": "0.95 eV"}, "conduction offset": {"bar": "missed, with a mean error in a change of 0.70 eV, against a bar of 0.35 and 1.42 for predicting no change", "least_change_taken_as_resolved": "0.95 eV"}}}, "warnings": ["Nothing tests how far the two crystals would react in time, or whether this interface could be grown. Other faces, endings or oxygen contents can give very different values."], "caution": "Some of these results are doubtful; see the notes after them.", "substrate": {"formula": "CeO2", "space_group": "Fm-3m", "lattice_lengths_A": [5.422, 5.422, 5.422], "face": "(110)", "cells_in_the_ending": 1, "outer_planes_before_relaxing": "CeO₂, CeO₂ at 1.9 Å", "on_the_relaxed_bare_face": "each element's outermost atom lies at a depth of 0.0 Å for O and 0.1 Å for Ce", "hse06_gap_eV": 3.48, "r2scan_rvv10_gap_without_spin_orbit_coupling_eV": 2.23, "spin_orbit_coupling_included": true, "bare_ionisation_energy_eV": 6.05, "bare_electron_affinity_eV": 2.57}, "film": {"formula": "Sb2Se3", "space_group": "Pnma", "lattice_lengths_A": [11.993, 3.991, 11.636], "face": "(101)", "cells_in_the_ending": 1, "outer_planes_before_relaxing": "Se, Se at 1.4 Å, Sb at 1.8 Å, SbSe at 2.2 Å", "on_the_relaxed_bare_face": "each element's outermost atom lies at a depth of 0.0 Å for Se and 1.7 Å for Sb", "note": "The lattice lengths are the unstrained crystal's, and the bare levels the strained film's.", "hse06_gap_eV": 1.34, "r2scan_rvv10_gap_without_spin_orbit_coupling_eV": 1.12, "spin_orbit_coupling_included": true, "bare_ionisation_energy_eV": 5.78, "bare_electron_affinity_eV": 4.44}, "fit": "1 cell of Sb₂Se₃(101) on 3 of CeO₂(110), with [010] along [1-10], in 62.4 Å² and 150 atoms; the film is strained by −2.6% and −3.9% in the plane and +2.7% along its normal", "values": {"valence_offset_eV": 0.58, "conduction_offset_eV": -1.56, "work_of_separation_J_per_m2": 0.33, "shortest_distance_across_A": 2.94, "interface_dipole_eV": 0.32, "alignment": "straddling (type I), with the lower conduction edge in Sb₂Se₃ and the higher valence edge in Sb₂Se₃"}, "standard_errors": {}, "definitions": {"valence_offset_eV": "The film's valence edge less the substrate's.", "conduction_offset_eV": "The film's conduction edge less the substrate's.", "work_of_separation_J_per_m2": "The energy to part the interface into two relaxed slabs, with the film still strained.", "shortest_distance_across_A": "The shortest distance between an atom of the substrate and one of the film.", "interface_dipole_eV": "How far joining raises the film's levels against the substrate's, from where a common vacuum level puts them."}, "search": ["the learned potential PET-MAD, with D3's dispersion, relaxed 32 placings, and has a work of separation of 0.45 J/m² for this one", "CeO₂ ends, before relaxing and in one cell of its face, in CeO₂, CeO₂ at 1.9 Å", "Sb₂Se₃ ends, before relaxing and in one cell of its face, in Se, Se at 1.4 Å, Sb at 1.8 Å, SbSe at 2.2 Å"], "other_endings": [], "bonding": "shortest distance across 2.94 Å (Se–O, the film's atom first); contacts within 1.17 times their covalent radii and 0.7 Å of both atoms' shortest: Se–Ce 4.8 per nm² at 3.32–3.51 Å, Sb–Ce 1.6 per nm² at 3.97 Å", "structure": {"cell_A": [[3.834, 0.0, 0.0], [0.0, 16.267, 0.0], [0.0, 0.0, 60.48]], "symbols": "Ce O O Ce O O Ce O O Ce O O Ce O O Ce O O Ce O O Ce O O Ce O O Ce O O Ce O O Ce O O Ce O O Ce O O Ce O O Ce O O Ce O O Ce O O Ce O O Ce O O Ce O O Ce O O Ce O O Ce O O Ce O O Ce O O Ce O O Ce O O Ce O O Ce O O Se Se Sb Se Sb Sb Se Sb Se Se Se Se Sb Se Sb Sb Se Sb Se Se Se Se Sb Se Sb Sb Se Sb Se Se Se Se Sb Se Sb Sb Se Sb Se Se Se Se Sb Se Sb Sb Se Sb Se Se Se Se Sb Se Sb Sb Se Sb Se Se", "substrate_atoms": 90, "positions_from_the_learned_potential_A": [[1.92, 2.71, 7.58], [3.83, 3.99, 7.45], [0.0, 1.42, 7.45], [0.0, 16.26, 9.21], [1.92, 1.36, 9.33], [1.92, 4.06, 9.33], [1.92, 2.71, 11.29], [3.83, 4.06, 11.24], [0.0, 1.35, 11.24], [3.83, 0.0, 13.15], [1.92, 1.36, 13.15], [1.92, 4.07, 13.15], [1.92, 2.71, 15.07], [3.83, 4.07, 15.07], [0.0, 1.36, 15.07], [0.0, 0.0, 16.98], [1.92, 1.36, 16.98], [1.92, 4.07, 16.98], [1.92, 2.71, 18.9], [0.0, 4.07, 18.9], [3.83, 1.36, 18.9], [3.83, 16.26, 20.77], [1.89, 1.35, 20.79], [1.9, 4.07, 20.8], [1.86, 2.7, 22.78], [3.79, 4.08, 22.71], [3.77, 1.35, 22.68], [3.82, 0.01, 24.47], [1.82, 1.28, 24.49], [1.86, 4.11, 24.56], [1.92, 8.13, 7.58], [3.83, 9.41, 7.45], [0.0, 6.84, 7.45], [0.0, 5.42, 9.21], [1.92, 6.78, 9.33], [1.92, 9.48, 9.33], [1.92, 8.13, 11.29], [3.83, 9.48, 11.24], [0.0, 6.78, 11.24], [3.83, 5.42, 13.15], [1.92, 6.78, 13.15], [1.92, 9.49, 13.15], [1.92, 8.13, 15.07], [3.83, 9.49, 15.07], [0.0, 6.78, 15.07], [0.0, 5.42, 16.98], [1.92, 6.78, 16.98], [1.92, 9.49, 16.98], [1.92, 8.13, 18.9], [0.0, 9.49, 18.9], [3.83, 6.78, 18.9], [3.82, 5.44, 20.77], [1.91, 6.78, 20.82], [1.93, 9.49, 20.83], [1.93, 8.14, 22.89], [0.02, 9.5, 22.76], [3.83, 6.77, 22.76], [3.81, 5.39, 24.49], [1.91, 6.69, 24.63], [1.94, 9.56, 24.66], [1.92, 13.55, 7.58], [3.83, 14.83, 7.45], [0.0, 12.26, 7.45], [0.0, 10.84, 9.21], [1.92, 12.2, 9.33], [1.92, 14.9, 9.33], [1.92, 13.55, 11.29], [3.83, 14.9, 11.24], [0.0, 12.2, 11.24], [3.83, 10.84, 13.15], [1.92, 12.2, 13.15], [1.92, 14.91, 13.15], [1.92, 13.56, 15.07], [3.83, 14.91, 15.07], [0.0, 12.2, 15.07], [0.0, 10.84, 16.98], [1.92, 12.2, 16.98], [1.92, 14.91, 16.98], [1.92, 13.56, 18.9], [0.0, 14.91, 18.9], [3.83, 12.2, 18.9], [0.02, 10.84, 20.78], [1.94, 12.19, 20.8], [1.93, 14.92, 20.8], [1.96, 13.57, 22.81], [0.04, 14.92, 22.7], [0.05, 12.2, 22.71], [0.09, 10.88, 24.51], [1.98, 12.15, 24.56], [1.97, 14.98, 24.54], [1.1, 12.61, 53.03], [3.01, 15.73, 51.7], [3.02, 13.1, 51.32], [3.0, 2.89, 51.42], [1.09, 4.59, 50.84], [1.1, 0.23, 49.82], [3.01, 6.97, 49.77], [1.09, 9.11, 49.13], [1.1, 14.12, 48.83], [3.01, 10.93, 48.33], [1.09, 4.05, 48.25], [3.01, 0.9, 47.58], [3.0, 5.92, 47.42], [1.09, 8.08, 46.75], [3.01, 14.72, 46.72], [3.01, 10.33, 45.71], [1.09, 12.14, 45.48], [1.09, 1.73, 45.17], [1.09, 15.35, 44.81], [1.09, 4.85, 44.64], [3.01, 1.78, 43.32], [3.01, 7.54, 43.14], [3.01, 4.89, 42.78], [3.01, 10.74, 42.48], [1.09, 12.56, 42.24], [1.09, 8.18, 41.23], [3.01, 14.8, 41.21], [1.09, 0.69, 40.59], [1.09, 5.74, 40.35], [3.01, 2.51, 39.77], [1.09, 12.0, 39.61], [3.01, 8.78, 39.02], [3.01, 13.82, 38.79], [1.09, 15.97, 38.17], [3.01, 6.34, 38.15], [3.01, 1.95, 37.14], [1.09, 3.76, 36.9], [1.09, 9.62, 36.6], [1.09, 6.97, 36.24], [1.09, 12.74, 36.06], [3.01, 9.67, 34.74], [3.01, 15.43, 34.56], [3.01, 12.78, 34.21], [3.01, 2.37, 33.9], [1.09, 4.19, 33.67], [1.09, 16.06, 32.66], [2.84, 6.68, 32.46], [0.9, 8.75, 31.73], [1.14, 13.66, 31.66], [2.8, 10.57, 30.76], [0.94, 3.74, 31.02], [3.1, 0.45, 30.59], [2.82, 5.53, 30.13], [0.89, 7.64, 29.39], [3.15, 14.38, 29.51], [2.66, 9.92, 28.21], [0.74, 11.67, 27.65], [1.32, 1.62, 28.39], [1.17, 15.31, 27.64], [3.29, 2.46, 26.8]], "relaxed_positions_A": [[1.92, 2.71, 7.58], [3.83, 3.99, 7.45], [0.0, 1.42, 7.45], [0.0, 16.26, 9.21], [1.92, 1.36, 9.33], [1.92, 4.06, 9.33], [1.92, 2.71, 11.29], [3.83, 4.06, 11.24], [0.0, 1.35, 11.24], [3.83, 0.0, 13.15], [1.92, 1.36, 13.15], [1.92, 4.07, 13.15], [1.92, 2.71, 15.07], [3.83, 4.07, 15.07], [0.0, 1.36, 15.07], [0.0, 0.0, 16.98], [1.92, 1.36, 16.98], [1.92, 4.07, 16.98], [1.92, 2.71, 18.9], [0.0, 4.07, 18.9], [3.83, 1.36, 18.9], [3.83, 16.27, 20.78], [1.9, 1.36, 20.8], [1.9, 4.08, 20.82], [1.87, 2.71, 22.79], [3.79, 4.09, 22.74], [3.78, 1.36, 22.7], [3.8, -0.0, 24.48], [1.82, 1.27, 24.54], [1.86, 4.12, 24.62], [1.92, 8.13, 7.58], [3.83, 9.41, 7.45], [0.0, 6.84, 7.45], [0.0, 5.42, 9.21], [1.92, 6.78, 9.33], [1.92, 9.48, 9.33], [1.92, 8.13, 11.29], [3.83, 9.48, 11.24], [0.0, 6.78, 11.24], [3.83, 5.42, 13.15], [1.92, 6.78, 13.15], [1.92, 9.49, 13.15], [1.92, 8.13, 15.07], [3.83, 9.49, 15.07], [0.0, 6.78, 15.07], [0.0, 5.42, 16.98], [1.92, 6.78, 16.98], [1.92, 9.49, 16.98], [1.92, 8.13, 18.9], [0.0, 9.49, 18.9], [3.83, 6.78, 18.9], [3.83, 5.43, 20.79], [1.92, 6.78, 20.84], [1.93, 9.48, 20.84], [1.94, 8.14, 22.87], [0.03, 9.49, 22.77], [3.84, 6.78, 22.77], [3.82, 5.41, 24.51], [1.93, 6.7, 24.66], [1.97, 9.57, 24.72], [1.92, 13.55, 7.58], [3.83, 14.83, 7.45], [0.0, 12.26, 7.45], [0.0, 10.84, 9.21], [1.92, 12.2, 9.33], [1.92, 14.9, 9.33], [1.92, 13.55, 11.29], [3.83, 14.9, 11.24], [0.0, 12.2, 11.24], [3.83, 10.84, 13.15], [1.92, 12.2, 13.15], [1.92, 14.91, 13.15], [1.92, 13.56, 15.07], [3.83, 14.91, 15.07], [0.0, 12.2, 15.07], [0.0, 10.84, 16.98], [1.92, 12.2, 16.98], [1.92, 14.91, 16.98], [1.92, 13.56, 18.9], [0.0, 14.91, 18.9], [3.83, 12.2, 18.9], [0.02, 10.84, 20.79], [1.94, 12.19, 20.81], [1.92, 14.92, 20.8], [1.95, 13.57, 22.79], [0.02, 14.93, 22.71], [0.04, 12.2, 22.71], [0.07, 10.89, 24.5], [1.98, 12.15, 24.58], [1.96, 14.98, 24.58], [1.08, 12.56, 53.06], [3.0, 15.68, 51.73], [3.0, 13.06, 51.35], [2.99, 2.84, 51.45], [1.07, 4.54, 50.86], [1.08, 0.18, 49.85], [2.99, 6.93, 49.8], [1.07, 9.07, 49.16], [1.08, 14.08, 48.85], [2.99, 10.88, 48.36], [1.08, 4.01, 48.27], [3.0, 0.86, 47.6], [2.99, 5.88, 47.44], [1.07, 8.04, 46.77], [3.0, 14.67, 46.75], [2.99, 10.28, 45.74], [1.07, 12.1, 45.51], [1.08, 1.68, 45.2], [1.08, 15.3, 44.84], [1.08, 4.81, 44.66], [2.99, 1.73, 43.34], [2.99, 7.49, 43.16], [2.99, 4.84, 42.81], [3.0, 10.7, 42.5], [1.08, 12.52, 42.27], [1.08, 8.13, 41.26], [2.99, 14.76, 41.24], [1.08, 0.65, 40.62], [1.08, 5.69, 40.38], [2.99, 2.47, 39.8], [1.08, 11.96, 39.64], [2.99, 8.73, 39.05], [2.99, 13.77, 38.82], [1.07, 15.92, 38.2], [3.0, 6.29, 38.17], [2.99, 1.9, 37.16], [1.07, 3.72, 36.93], [1.08, 9.57, 36.62], [1.08, 6.92, 36.26], [1.08, 12.69, 36.09], [2.99, 9.62, 34.77], [2.99, 15.38, 34.59], [2.99, 12.73, 34.23], [3.0, 2.32, 33.93], [1.08, 4.14, 33.7], [1.08, 16.02, 32.68], [2.83, 6.6, 32.45], [0.89, 8.7, 31.69], [1.13, 13.62, 31.69], [2.79, 10.5, 30.72], [0.94, 3.65, 31.08], [3.08, 0.44, 30.64], [2.83, 5.44, 30.14], [0.89, 7.53, 29.38], [3.16, 14.42, 29.48], [2.64, 9.92, 28.14], [0.73, 11.67, 27.66], [1.32, 1.7, 28.37], [1.18, 15.37, 27.65], [3.27, 2.51, 26.78]], "largest_force_eV_per_A": 0.028}, "notes_on_the_results": {"warnings": ["The joined cell has rearranged, moving an atom of Se in Sb₂Se₃ by 1.4 Å, and another search could end elsewhere."]}, "run_times": ["structure search with the learned potential PET-MAD and D3 (150 atoms): 394 s on 16 vCPUs (AMD EPYC).", "r²SCAN+rVV10 potentials and edges of a bulk crystal in our DFT code (3 atoms): 14 s on 16 vCPUs (AMD EPYC).", "HSE06 band edges of a bulk crystal in our DFT code (3 atoms): 74 s on 16 vCPUs (AMD EPYC).", "r²SCAN+rVV10 potentials and edges of a bulk crystal in our DFT code (20 atoms): 27 s on 16 vCPUs (AMD EPYC).", "HSE06 band edges of a bulk crystal in our DFT code (20 atoms): 43 s on 16 vCPUs (AMD EPYC).", "r²SCAN+rVV10 relaxation of a slab in our DFT code, 3 runs (90 to 150 atoms): 961 to 7,548 s each on 16 vCPUs (AMD EPYC).", "r²SCAN+rVV10 single point of a slab in our DFT code, 2 runs (90 to 150 atoms): 525 to 7,282 s each on 16 vCPUs (AMD EPYC).", "r²SCAN+rVV10 relaxation of a slab in our DFT code (60 atoms): 91 s on 16 vCPUs (AMD EPYC).", "r²SCAN+rVV10 single point of a slab in our DFT code (60 atoms): 69 s on 16 vCPUs (AMD EPYC)."]}